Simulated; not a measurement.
{"property": "local vibrational modes of a defect", "host": "monoclinic ZrO₂", "formula": "ZrO2", "defect": "C on a site of O paired with Si on a site of Zr", "symbol": "C_O–Si_Zr", "charge": "+3", "space_group_of_the_host": "P2_1/c", "series": ["Local modes of C on a site of O paired with another defect, in monoclinic ZrO₂", "Local modes of C_O–Si_Zr in monoclinic ZrO₂, by charge", "Local modes of C_O–Si_Zr(+3) across hosts"], "method": "Every value is calculated by DFT, and not measured, in the plane-wave PAW program VASP 6.6.1, and is in the meta-GGA r²SCAN unless it's under another method's name. The cell has 72 sites, on the lattice of r²SCAN in our DFT code, with one mean-value k-point, a cutoff of 500 eV and the PAW files C_GW_new, O_GW_new, Si and Zr_sv_GW. Its charge has a uniform background, and its forces no correction for that. Each run began with a rough one in PBEsol, from neutral atoms, whose mismatch in charge can set off a BRMIX warning there. The form and spin that it starts from were the lowest at this charge in HSE06, in a search of many sites, shapes and spins in our DFT code, on an earlier build, in which this charge is stable for some Fermi levels. That leaves out states whose carrier spreads into the host's bands. Such a search misses a lower form in about 4% of cases. r²SCAN relaxed that start, and moved each light atom (C#2 and Si#1) by ±0.02 Å along three axes. The other force constants began as the perfect supercell's in r²SCAN, with guessed springs for new bonds. Those that a local mode needs were then calculated, by further moves along it, until at least 95% of it lay along calculated moves. That analysis is by our own code. To compare methods, the screened hybrid HSE06 and the GGAs PBEsol and RPBE were each set to relax the defect in that cell, and to move it there along the highest of those modes, up to three (only the highest of a degenerate set), allowing for a small change in their shape. All keep that one lattice. Each method's own would change its values. There is no dispersion term, spin–orbit coupling, temperature or zero-point expansion of the lattice.", "lab_check": "For modes of heavier atoms, r²SCAN passed a check against 45 measured lines in semiconductors, with none in an oxide. It found no mode for one. Its harmonic values of the rest were 2.0% off on average and 9% at worst, and its changes between defects in one host were 8% off, with the right sign in 269 of the 270 that were over 3%. HSE06 was about 2% off, and PBEsol and RPBE 3 to 4% too low. Over both H and heavier atoms, 45 isotope shifts were 4.6% off. Most of the measured lines were read in abstracts, reviews and tables, and no mode in a gap of the host's bands was among them.", "known_error": "In 95 defects in oxides, nitrides and other crystals with wide gaps, a cell of about twice this size changed local modes by 0.5% on average and 2.6% at most, but for one that relaxed otherwise. A 2×2×2 k-mesh changed those of about 120 defects by 0.2% on average and 3% at most. Harder PAW files at 950 eV changed 115 defects' modes by 0.5% on average and 7% at most. Moving every atom changed three defects' by at most 0.2%. A mode near a band's edge can count as local in one cell and not in another, and one can be missed if it's weakly localised, above all in a gap, or if it lies mostly on a displaced neighbour. Under 1,000 cm⁻¹ HSE06's values, which come from its forces, are now and then rough. ", "definitions": "A local mode here lies outside the perfect crystal's phonon bands (over 1% above their top, or in a gap and 2.5% clear of them), and has at least 30% of its kinetic energy on the light atoms and their neighbours. The defect's other atoms may have modes of their own, which are given apart, and only where they were calculated and lie over 2% above the bands. The point group is that of the atoms within about 3 Å of the defect, to 0.05 Å. Modes that it makes degenerate are given as one, at their mean, since the cell's shape and its k-points can split them, and can lower the point group too. Wavenumbers are harmonic unless they're called anharmonic, and are for each element's commonest isotope. Whether a mode shows in infrared absorption or Raman scattering isn't calculated. A light atom's force constants and own wavenumbers are with every other atom held, along its three principal axes, and aren't lines of a spectrum. Its quartiles are those of the wavenumbers among which its kinetic energy along that axis is shared once all atoms move. Inside the host's bands these are rough, since they rest mostly on the perfect crystal's force constants, and are no sharp lines. A small v is a vacancy.", "notes": ["In the search this charge was stable over less than 0.15 eV of Fermi levels in HSE06, so it may not occur in equilibrium."], "structure_in_r²SCAN": {"shape": "One Si lies 0.79 Å from a 7-fold site of Zr, with 4 O at 1.71 to 1.84 Å and 1 C at 1.84 Å. One C lies between the sites, with 2 O at 1.33 to 1.38 Å, 1 Si at 1.84 Å and 1 Zr at 2.74 Å. A 3-fold site of O is empty, 2.68 Å from the Si and 1.80 Å from the C. Those two atoms are 1.84 Å apart.", "point_group": "C1", "atoms_Å": {"Si#1": "0.000 0.000 0.000", "C#2": "1.667 -0.675 0.400", "O#3": "2.119 -1.547 -0.496", "O#4": "1.754 -1.078 1.717", "O#5": "-0.043 1.225 -1.190", "O#6": "-0.853 -1.151 1.016", "O#7": "-0.335 1.262 1.222", "O#8": "-0.367 -1.134 -1.396", "Zr#9": "3.316 0.210 2.402"}, "largest_force_left_eV/Å": 0.002}, "electrons_in_r²SCAN": {"net_spin_μB": 1, "moments_in_the_atoms'_spheres_μB": {"C#2": 0.31, "O#3": 0.1, "O#4": 0.05, "Zr#9": 0.05}, "least_gap_within_one_spin_at_the_k_point_eV": 2.54, "energies_of_other_net_spins_above_it_unrelaxed_eV": {"3 μB": 4.47}}, "top_of_the_host's_phonon_bands_in_r²SCAN": "806 cm⁻¹, from the force constants of a perfect cell of 144 sites. Those lack the long-range field of the longest longitudinal optical waves, which may lie higher, or in a gap. Without that field a gap among the optical bands can also close, and a mode in it then isn't listed.", "local_modes": [{"r²SCAN_wavenumber_cm⁻¹": 1253, "degeneracy": 1, "lies": "55% above the host's phonon bands", "motion": "It mainly stretches O#3–C#2.", "shares_of_its_kinetic_energy": {"C#2": 0.64, "O#3": 0.32, "Si#1": 0.02}, "moves_for_a_longest_of_1": {"Si#1": "0.11 -0.03 0.03", "C#2": "-0.59 0.74 0.32", "O#3": "0.27 -0.43 -0.34", "O#4": "0.03 -0.09 0.09"}, "changes_of_bonds_with_those_moves": {"C#2–O#3": 1.51, "Si#1–C#2": -0.85, "C#2–Zr#9": -0.12}, "isotopes_in_r²SCAN": [{"change": "¹³C in place of ¹²C at C#2", "wavenumber_cm⁻¹": 1222, "shift_cm⁻¹": -30.9}, {"change": "³⁰Si in place of ²⁸Si at Si#1", "wavenumber_cm⁻¹": 1252, "shift_cm⁻¹": -0.8}, {"change": "¹⁸O in place of ¹⁶O at O#3", "wavenumber_cm⁻¹": 1231, "shift_cm⁻¹": -21.9}], "by_method_cm⁻¹": {"r²SCAN": 1253, "HSE06": 1290, "PBEsol": 1249, "RPBE": 1241}, "methods'_range_as_%_of_their_mean": 3.9}, {"r²SCAN_wavenumber_cm⁻¹": 1079, "degeneracy": 1, "lies": "34% above the host's phonon bands", "motion": "It mainly stretches O#4–C#2.", "shares_of_its_kinetic_energy": {"C#2": 0.67, "O#4": 0.25, "O#3": 0.04, "Si#1": 0.02}, "moves_for_a_longest_of_1": {"Si#1": "0.12 -0.04 0.01", "C#2": "-0.28 0.22 -0.93", "O#3": "-0.02 0.07 0.20", "O#4": "0.05 -0.24 0.47"}, "changes_of_bonds_with_those_moves": {"C#2–O#3": -0.58, "C#2–O#4": 1.49, "Si#1–C#2": -0.66, "C#2–Zr#9": 0.79}, "isotopes_in_r²SCAN": [{"change": "¹³C in place of ¹²C at C#2", "wavenumber_cm⁻¹": 1051, "shift_cm⁻¹": -28.3}, {"change": "³⁰Si in place of ²⁸Si at Si#1", "wavenumber_cm⁻¹": 1078, "shift_cm⁻¹": -0.8}, {"change": "¹⁸O in place of ¹⁶O at O#4", "wavenumber_cm⁻¹": 1065, "shift_cm⁻¹": -14.5}], "by_method_cm⁻¹": {"r²SCAN": 1079, "HSE06": 1129, "PBEsol": 1096, "RPBE": 1068}, "methods'_range_as_%_of_their_mean": 5.6}, {"r²SCAN_wavenumber_cm⁻¹": 820, "degeneracy": 1, "lies": "2% above the host's phonon bands, but so near them that the longest longitudinal optical waves, which the cell lacks, may reach it", "shares_of_its_kinetic_energy": {"Si#1": 0.29, "O#5": 0.23, "O#4": 0.08, "C#2": 0.07, "O#3": 0.07}, "moves_for_a_longest_of_1": {"Si#1": "0.35 -0.59 0.49", "C#2": "-0.62 -0.12 0.03", "O#3": "-0.18 0.29 0.42", "O#4": "0.09 0.13 -0.58", "O#5": "-0.14 0.71 -0.69", "O#6": "0.08 0.17 -0.21", "O#7": "-0.08 0.16 0.05", "O#8": "-0.06 -0.02 -0.11"}, "changes_of_bonds_with_those_moves": {"C#2–O#3": -0.38, "C#2–O#4": -0.61, "Si#1–C#2": -1.15, "C#2–Zr#9": 0.39, "Si#1–O#5": 1.77, "Si#1–O#6": -0.77, "Si#1–O#7": 0.31, "Si#1–O#8": 0.18}, "isotopes_in_r²SCAN": [{"change": "¹³C in place of ¹²C at C#2", "wavenumber_cm⁻¹": 818, "shift_cm⁻¹": -2.0}, {"change": "³⁰Si in place of ²⁸Si at Si#1", "no_value": "It then mixes with other modes, or no longer counts as local."}, {"change": "¹⁸O in place of ¹⁶O at O#5", "no_value": "It then mixes with other modes, or no longer counts as local."}], "by_method_cm⁻¹": {"r²SCAN": 820, "HSE06": 832, "PBEsol": 797, "RPBE": 804}, "methods'_range_as_%_of_their_mean": 4.2}], "light_atoms_in_r²SCAN": [{"atom": "C#2", "neighbours_Å": {"O#3": 1.329, "O#4": 1.38, "Si#1": 1.843, "Zr#9": 2.74}, "principal_axes": [{"axis": "-0.66 0.72 0.21", "force_constant_eV/Å²": 49.1, "own_wavenumber_cm⁻¹": 1055, "quartiles_cm⁻¹": [710, 1250, 1250]}, {"axis": "-0.21 0.09 -0.97", "force_constant_eV/Å²": 36.8, "own_wavenumber_cm⁻¹": 913, "quartiles_cm⁻¹": [430, 1080, 1080]}, {"axis": "0.72 0.68 -0.10", "force_constant_eV/Å²": 14.2, "own_wavenumber_cm⁻¹": 567, "quartiles_cm⁻¹": [490, 560, 600]}]}, {"atom": "Si#1", "neighbours_Å": {"O#5": 1.709, "O#6": 1.756, "O#7": 1.788, "O#8": 1.835, "C#2": 1.843}, "principal_axes": [{"axis": "-0.56 0.68 -0.47", "force_constant_eV/Å²": 40.6, "own_wavenumber_cm⁻¹": 628, "quartiles_cm⁻¹": [430, 580, 820]}, {"axis": "0.78 0.26 -0.57", "force_constant_eV/Å²": 29.3, "own_wavenumber_cm⁻¹": 534, "quartiles_cm⁻¹": [300, 520, 660]}, {"axis": "0.26 0.69 0.67", "force_constant_eV/Å²": 20.0, "own_wavenumber_cm⁻¹": 440, "quartiles_cm⁻¹": [310, 430, 510]}]}], "bonds_by_method_Å": {"mean from C#2 to O#3 and O#4": {"r²SCAN": 1.355, "HSE06": 1.348, "PBEsol": 1.349, "RPBE": 1.358}, "mean from Si#1 to O#5 and O#6": {"r²SCAN": 1.732, "HSE06": 1.725, "PBEsol": 1.745, "RPBE": 1.747}}, "host_crystal": {"primitive_cell_Å": ["5.1534 0.0000 -0.0098", "0.0000 5.2249 0.0000", "-0.8617 0.0000 5.2606"], "supercell_matrices": {"72 sites": [[-1, 1, 1], [-1, -1, 1], [1, 0, 2]]}}, "run_times": ["r²SCAN relaxation, force constants and local modes, in VASP, in the small cell (72 atoms): 7,163 s on 16 vCPUs (Intel Xeon).", "HSE06 relaxation and displacements, in VASP, in the small cell (72 atoms): 9,509 s on 32 vCPUs (Intel Xeon).", "PBEsol relaxation and displacements, in VASP, in the small cell (72 atoms): 1,469 s on 16 vCPUs (AMD EPYC).", "RPBE relaxation and displacements, in VASP, in the small cell (72 atoms): 1,459 s on 16 vCPUs (AMD EPYC).", "r²SCAN single point at another spin, in VASP, in the small cell (72 atoms): 340 s on 16 vCPUs (AMD EPYC)."]}